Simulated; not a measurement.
{"material": "I4/mmm Sm₂O₂Te(103) on P4mm BaTiO₃(210)", "family": "junctions of semiconductors and insulators", "design": {"substrate": "BaTiO3", "film": "Sm2O2Te", "fit": 1}, "method": "One abrupt interface between two stoichiometric slabs in vacuum, at 0 K, with the film strained to the substrate. Indices are on the axes of each space group's standard setting. Each crystal was relaxed beforehand in r²SCAN+rVV10 in VASP. The learned potential PET-MAD ranked its faces and endings, and with D3 chose the arrangement, and but for magnetic metals and some other magnets set the film's thinning and inner displacements and each slab's far face, which DFT holds as they are. r²SCAN+rVV10 in our DFT code (PAW, 480 eV, dipole correction) relaxed up to 6 Å on each side of the interface, and the same atoms of each slab alone, for up to three pairs of endings. The values are those of the pair with the highest work of separation less the cost of its two cuts, which is the potential's less what the bare slabs gain in DFT. Band edges are those of the unstrained bulk crystals in HSE06, plus any spin–orbit shift from r²SCAN in VASP, lined up by the atoms' potentials in each slab's middle, and followed to the interface along any field there.", "check_against_measurements": {"summary": "The valence offsets were compared with published measurements on 103 pairs, whatever face was measured, and the conduction offsets on 40, many of them derived from measured gaps. They were 0.91 and 0.93 eV off (root mean square). Half of the valence offsets were within 0.38 eV, but 19 missed by over 1 eV, and the worst by 3.9 eV. Sorted afterwards, those with a face that is said to be made neutral by a partly filled plane, or with a warning of a field, did no better than predicting no change, and those with a gap of over 6 eV were about 1.2 eV off. The work and the dipole are unchecked. About a fifth of the library was added after this comparison: most of its magnets, ordered alloys and semimetals, every crystal of over 24 atoms, and those with Pr, Nd or a noble gas.", "properties": {"valence offset": {"bar": "missed, with a mean error in a change of 0.92 eV, against a bar of 0.35 and 1.76 for predicting no change", "least_change_taken_as_resolved": "0.95 eV"}, "conduction offset": {"bar": "missed, with a mean error in a change of 0.70 eV, against a bar of 0.35 and 1.42 for predicting no change", "least_change_taken_as_resolved": "0.95 eV"}}}, "known_limit": "Where our DFT code holds a lanthanide's 4f shell in the core, it uses pslibrary's PAW files with an added f projector. That projector was set by agreement with VASP, so a repeat in VASP isn't wholly independent.", "warnings": ["The 4f electrons of Sm are held in the core, as for a trivalent atom, by pslibrary's PAW files with an added f projector that was set by agreement with VASP.", "Nothing tests how far the two crystals would react in time, or whether this interface could be grown. Other faces, endings or oxygen contents can give very different values."], "substrate": {"formula": "BaTiO3", "space_group": "P4mm", "lattice_lengths_A": [3.976, 3.976, 4.038], "face": "(210)", "cells_in_the_ending": 1, "outer_planes_before_relaxing": "TiO₂, BaO at 0.9 Å, TiO₂ at 1.8 Å, BaO at 2.7 Å", "on_the_relaxed_bare_face": "each element's outermost atom lies at a depth of 0.0 Å for O, 0.4 Å for Ti and 1.1 Å for Ba", "hse06_gap_eV": 3.28, "r2scan_rvv10_gap_without_spin_orbit_coupling_eV": 2.21, "spin_orbit_coupling_included": true, "bare_ionisation_energy_eV": 6.37, "bare_electron_affinity_eV": 3.09}, "film": {"formula": "Sm2O2Te", "space_group": "I4/mmm", "lattice_lengths_A": [3.991, 3.991, 12.676], "face": "(103)", "cells_in_the_ending": 1, "outer_planes_before_relaxing": "O, Sm₂Te at 0.7 Å, O at 1.5 Å, O at 2.9 Å", "on_the_relaxed_bare_face": "each element's outermost atom lies at a depth of 0.0 Å for O, 0.6 Å for Te and 0.7 Å for Sm", "note": "The lattice lengths are the unstrained crystal's, and the bare levels the strained film's.", "hse06_gap_eV": 2.03, "r2scan_rvv10_gap_without_spin_orbit_coupling_eV": 1.81, "spin_orbit_coupling_included": true, "bare_ionisation_energy_eV": 4.66, "bare_electron_affinity_eV": 2.63}, "fit": "2 cells of Sm₂O₂Te(103) on 2 of BaTiO₃(210), with [010] along [001], in 71.8 Å² and 180 atoms; the film is strained by +2.0% and +1.2% in the plane and −2.0% along its normal", "values": {"valence_offset_eV": 2.07, "conduction_offset_eV": 0.81, "work_of_separation_J_per_m2": 1.82, "shortest_distance_across_A": 1.96, "interface_dipole_eV": 0.36, "alignment": "staggered (type II), with the lower conduction edge in BaTiO₃ and the higher valence edge in Sm₂O₂Te"}, "standard_errors": {}, "definitions": {"valence_offset_eV": "The film's valence edge less the substrate's.", "conduction_offset_eV": "The film's conduction edge less the substrate's.", "work_of_separation_J_per_m2": "The energy to part the interface into two relaxed slabs, with the film still strained.", "shortest_distance_across_A": "The shortest distance between an atom of the substrate and one of the film.", "interface_dipole_eV": "How far joining raises the film's levels against the substrate's, from where a common vacuum level puts them."}, "search": ["the learned potential PET-MAD, with D3's dispersion, relaxed 32 placings of 2 pairs of endings, and has a work of separation of 1.94 J/m² for this one", "BaTiO₃ ends, before relaxing and in one cell of its face, in TiO₂, BaO at 0.9 Å, TiO₂ at 1.8 Å, BaO at 2.7 Å", "Sm₂O₂Te ends, before relaxing and in one cell of its face, in O, Sm₂Te at 0.7 Å, O at 1.5 Å, O at 2.9 Å", "the potential has no spin, and was given Y in place of Sm"], "other_endings": ["in the same DFT with BaTiO₃ ending in BaO, TiO₂ at 0.9 Å, BaO at 1.8 Å, TiO₂ at 2.7 Å, which ranks 0.38 J/m² behind: valence offset +2.45 eV, conduction offset +1.19 eV, dipole +1.97 eV and work of separation 1.44 J/m², with a bare ionisation energy of 5.13 eV for BaTiO₃ and Sm–O nearest across (its joined cell's furthest atom, of Sm, moved 0.80 Å)"], "bonding": "shortest distance across 1.96 Å (O–Ti, the film's atom first); contacts within 1.17 times their covalent radii and 0.7 Å of both atoms' shortest: O–Ti 2.8 per nm² at 1.96 Å, Sm–O 5.6 per nm² at 2.30–2.35 Å, Te–Ba 4.2 per nm² at 3.44–3.93 Å", "structure": {"cell_A": [[4.038, 0.0, 0.0], [0.0, 17.782, 0.0], [0.0, 0.0, 51.2]], "symbols": "Ba O Ti O O Ba O Ti O O Ba O Ti O O Ba O Ti O O Ba O Ti O O Ba O Ti O O Ba O Ti O O Ba O Ti O O Ba O Ti O O Ba O Ti O O Ba O Ti O O Ba O Ti O O Ba O Ti O O Ba O Ti O O Ba O Ti O O Ba O Ti O O Ba O Ti O O Ba O Ti O O Ba O Ti O O Ba O Ti O O Ba O Ti O O Ba O Ti O O O Sm Te Sm O O Sm Te Sm O O Sm Te Sm O O Sm Te Sm O O Sm Te Sm O O Sm Te Sm O O Sm Te Sm O O Sm Te Sm O O Sm Te Sm O O Sm Te Sm O O Sm Te Sm O O Sm Te Sm O O Sm Te Sm O O Sm Te Sm O", "substrate_atoms": 110, "positions_from_the_learned_potential_A": [[4.01, 5.44, 6.66], [1.96, 1.15, 6.52], [2.06, 2.57, 7.5], [3.97, 2.9, 7.31], [1.98, 7.04, 7.38], [0.01, 0.02, 7.95], [1.96, 4.55, 8.11], [2.05, 6.31, 9.09], [3.96, 6.26, 9.12], [1.97, 1.81, 9.16], [0.01, 3.61, 10.06], [1.95, 8.04, 10.0], [2.11, 0.86, 10.92], [3.94, 0.89, 10.88], [1.97, 5.32, 10.92], [0.01, 7.11, 11.79], [1.97, 2.67, 11.79], [2.09, 4.45, 12.68], [3.95, 4.45, 12.68], [1.97, 0.0, 12.68], [0.01, 1.78, 13.57], [1.97, 6.22, 13.57], [2.09, 8.0, 14.46], [3.95, 8.0, 14.46], [1.97, 3.56, 14.46], [0.01, 5.33, 15.35], [1.97, 0.89, 15.35], [2.09, 2.67, 16.24], [3.95, 2.67, 16.24], [1.97, 7.11, 16.24], [0.01, 0.0, 17.13], [1.97, 4.45, 17.13], [2.09, 6.22, 18.02], [3.95, 6.22, 18.02], [1.97, 1.78, 18.02], [0.01, 3.56, 18.91], [1.97, 8.0, 18.91], [2.09, 0.89, 19.8], [3.95, 0.89, 19.8], [1.97, 5.33, 19.8], [0.02, 7.15, 20.68], [1.95, 2.72, 20.74], [2.07, 4.49, 21.54], [3.9, 4.46, 21.63], [1.95, 0.03, 21.5], [3.97, 1.74, 22.37], [1.96, 6.22, 22.5], [2.15, 7.95, 23.42], [3.97, 7.99, 23.27], [1.83, 3.64, 23.53], [4.0, 5.42, 24.31], [1.88, 0.94, 24.04], [1.86, 2.41, 24.96], [3.71, 2.7, 25.31], [2.06, 7.28, 25.12], [4.01, 14.33, 6.66], [1.96, 10.04, 6.52], [2.06, 11.46, 7.5], [3.97, 11.79, 7.31], [1.98, 15.93, 7.38], [0.01, 8.91, 7.95], [1.96, 13.44, 8.11], [2.05, 15.2, 9.09], [3.96, 15.16, 9.12], [1.97, 10.7, 9.16], [0.01, 12.5, 10.06], [1.95, 16.93, 10.0], [2.11, 9.75, 10.92], [3.94, 9.78, 10.88], [1.97, 14.21, 10.92], [0.01, 16.0, 11.79], [1.97, 11.56, 11.79], [2.09, 13.34, 12.68], [3.95, 13.34, 12.68], [1.97, 8.89, 12.68], [0.01, 10.67, 13.57], [1.97, 15.11, 13.57], [2.09, 16.89, 14.46], [3.95, 16.89, 14.46], [1.97, 12.45, 14.46], [0.01, 14.23, 15.35], [1.97, 9.78, 15.35], [2.09, 11.56, 16.24], [3.95, 11.56, 16.24], [1.97, 16.0, 16.24], [0.01, 8.89, 17.13], [1.97, 13.34, 17.13], [2.09, 15.11, 18.02], [3.95, 15.11, 18.02], [1.97, 10.67, 18.02], [0.01, 12.45, 18.91], [1.97, 16.89, 18.91], [2.09, 9.78, 19.8], [3.95, 9.78, 19.8], [1.97, 14.23, 19.8], [0.02, 16.04, 20.68], [2.0, 11.62, 20.74], [2.14, 13.38, 21.54], [3.98, 13.36, 21.62], [1.98, 8.93, 21.5], [0.05, 10.64, 22.38], [1.96, 15.11, 22.5], [2.1, 16.83, 23.41], [3.9, 16.88, 23.28], [2.14, 12.53, 23.55], [0.08, 14.29, 24.33], [2.07, 9.84, 24.04], [2.12, 11.3, 24.98], [0.25, 11.59, 25.32], [1.87, 16.19, 25.12], [0.92, 10.11, 44.68], [0.92, 12.24, 43.98], [0.92, 6.04, 44.13], [2.94, 9.4, 43.99], [2.94, 11.45, 43.32], [0.92, 12.73, 41.88], [2.94, 6.03, 41.43], [0.92, 8.96, 41.38], [2.94, 12.07, 41.13], [0.92, 5.31, 40.59], [2.94, 6.67, 39.29], [2.94, 8.75, 38.73], [0.92, 11.84, 38.58], [0.92, 6.03, 38.44], [0.92, 8.12, 37.87], [2.94, 9.46, 36.45], [2.94, 11.55, 35.88], [2.94, 5.74, 35.74], [0.92, 8.83, 35.59], [0.92, 10.92, 35.03], [2.94, 12.26, 33.61], [0.92, 5.45, 33.04], [2.94, 8.53, 32.9], [0.92, 11.62, 32.75], [0.92, 13.71, 32.18], [0.74, 6.2, 30.88], [0.59, 8.3, 30.14], [2.28, 11.22, 30.06], [2.71, 5.51, 30.07], [2.59, 7.63, 29.42], [0.41, 8.88, 27.89], [0.27, 11.07, 27.53], [3.18, 14.12, 27.55], [2.41, 8.1, 27.19], [2.31, 10.46, 26.75], [2.94, 1.22, 44.68], [2.94, 3.35, 43.98], [2.94, 14.93, 44.13], [0.92, 0.51, 43.99], [0.92, 2.56, 43.32], [2.94, 3.84, 41.88], [0.92, 14.92, 41.43], [2.94, 0.07, 41.38], [0.92, 3.18, 41.13], [2.94, 14.2, 40.59], [0.92, 15.56, 39.29], [0.92, 17.64, 38.73], [2.94, 2.94, 38.58], [2.94, 14.92, 38.44], [2.94, 17.01, 37.87], [0.92, 0.57, 36.45], [0.92, 2.66, 35.88], [0.92, 14.63, 35.74], [2.94, 17.72, 35.59], [2.94, 2.02, 35.03], [0.92, 3.37, 33.61], [2.94, 14.34, 33.04], [0.92, 17.43, 32.9], [2.94, 2.73, 32.75], [2.94, 4.82, 32.18], [3.12, 15.08, 30.87], [3.3, 17.18, 30.12], [1.66, 2.33, 30.03], [1.15, 14.39, 30.05], [1.29, 16.5, 29.4], [3.51, 17.77, 27.87], [3.68, 2.18, 27.52], [0.6, 5.26, 27.59], [1.52, 17.01, 27.16], [1.64, 1.6, 26.74]], "relaxed_positions_A": [[4.01, 5.44, 6.66], [1.96, 1.15, 6.52], [2.06, 2.57, 7.5], [3.97, 2.9, 7.31], [1.98, 7.04, 7.38], [0.01, 0.02, 7.95], [1.96, 4.55, 8.11], [2.05, 6.31, 9.09], [3.96, 6.26, 9.12], [1.97, 1.81, 9.16], [0.01, 3.61, 10.06], [1.95, 8.04, 10.0], [2.11, 0.86, 10.92], [3.94, 0.89, 10.88], [1.97, 5.32, 10.92], [0.01, 7.11, 11.79], [1.97, 2.67, 11.79], [2.09, 4.45, 12.68], [3.95, 4.45, 12.68], [1.97, 0.0, 12.68], [0.01, 1.78, 13.57], [1.97, 6.22, 13.57], [2.09, 8.0, 14.46], [3.95, 8.0, 14.46], [1.97, 3.56, 14.46], [0.01, 5.33, 15.35], [1.97, 0.89, 15.35], [2.09, 2.67, 16.24], [3.95, 2.67, 16.24], [1.97, 7.11, 16.24], [0.01, 0.0, 17.13], [1.97, 4.45, 17.13], [2.09, 6.22, 18.02], [3.95, 6.22, 18.02], [1.97, 1.78, 18.02], [0.01, 3.56, 18.91], [1.97, 8.0, 18.91], [2.09, 0.89, 19.8], [3.95, 0.89, 19.8], [1.97, 5.33, 19.8], [0.01, 7.14, 20.68], [1.94, 2.71, 20.72], [2.06, 4.47, 21.57], [3.89, 4.46, 21.64], [1.95, 0.03, 21.49], [3.97, 1.75, 22.39], [1.95, 6.22, 22.49], [2.13, 7.95, 23.39], [3.97, 7.99, 23.25], [1.8, 3.63, 23.5], [3.96, 5.41, 24.35], [1.88, 0.95, 24.04], [1.84, 2.42, 24.98], [3.68, 2.7, 25.28], [2.04, 7.31, 25.09], [4.01, 14.33, 6.66], [1.96, 10.04, 6.52], [2.06, 11.46, 7.5], [3.97, 11.79, 7.31], [1.98, 15.93, 7.38], [0.01, 8.91, 7.95], [1.96, 13.44, 8.11], [2.05, 15.2, 9.09], [3.96, 15.16, 9.12], [1.97, 10.7, 9.16], [0.01, 12.5, 10.06], [1.95, 16.93, 10.0], [2.11, 9.75, 10.92], [3.94, 9.78, 10.88], [1.97, 14.21, 10.92], [0.01, 16.0, 11.79], [1.97, 11.56, 11.79], [2.09, 13.34, 12.68], [3.95, 13.34, 12.68], [1.97, 8.89, 12.68], [0.01, 10.67, 13.57], [1.97, 15.11, 13.57], [2.09, 16.89, 14.46], [3.95, 16.89, 14.46], [1.97, 12.45, 14.46], [0.01, 14.23, 15.35], [1.97, 9.78, 15.35], [2.09, 11.56, 16.24], [3.95, 11.56, 16.24], [1.97, 16.0, 16.24], [0.01, 8.89, 17.13], [1.97, 13.34, 17.13], [2.09, 15.11, 18.02], [3.95, 15.11, 18.02], [1.97, 10.67, 18.02], [0.01, 12.45, 18.91], [1.97, 16.89, 18.91], [2.09, 9.78, 19.8], [3.95, 9.78, 19.8], [1.97, 14.23, 19.8], [0.02, 16.04, 20.69], [2.0, 11.61, 20.73], [2.15, 13.38, 21.56], [3.99, 13.36, 21.61], [1.98, 8.93, 21.49], [0.06, 10.64, 22.39], [1.97, 15.1, 22.48], [2.09, 16.84, 23.42], [3.91, 16.88, 23.28], [2.17, 12.53, 23.52], [0.09, 14.29, 24.33], [2.08, 9.85, 24.04], [2.15, 11.31, 24.98], [0.32, 11.63, 25.32], [1.88, 16.16, 25.1], [0.97, 9.96, 44.89], [0.97, 12.1, 44.19], [0.98, 5.89, 44.35], [2.99, 9.25, 44.2], [2.99, 11.3, 43.53], [0.97, 12.59, 42.09], [2.99, 5.88, 41.65], [0.97, 8.81, 41.59], [2.99, 11.93, 41.35], [0.97, 5.16, 40.8], [2.99, 6.52, 39.51], [2.99, 8.61, 38.94], [0.97, 11.69, 38.8], [0.97, 5.89, 38.65], [0.97, 7.97, 38.08], [2.99, 9.31, 36.67], [2.99, 11.4, 36.1], [2.99, 5.59, 35.96], [0.97, 8.68, 35.81], [0.97, 10.77, 35.24], [2.99, 12.11, 33.82], [0.97, 5.31, 33.26], [2.99, 8.39, 33.11], [0.97, 11.48, 32.97], [0.97, 13.56, 32.4], [0.86, 6.06, 30.97], [0.72, 8.25, 30.3], [2.53, 11.13, 30.24], [2.86, 5.32, 30.18], [2.74, 7.48, 29.48], [0.53, 8.87, 27.98], [0.4, 11.16, 27.62], [2.98, 14.02, 27.56], [2.51, 8.12, 27.2], [2.42, 10.48, 26.74], [2.99, 1.07, 44.89], [2.99, 3.21, 44.19], [2.99, 14.78, 44.35], [0.97, 0.36, 44.2], [0.97, 2.41, 43.53], [2.99, 3.69, 42.09], [0.97, 14.77, 41.65], [2.99, -0.08, 41.59], [0.97, 3.04, 41.35], [2.99, 14.06, 40.8], [0.97, 15.41, 39.51], [0.97, 17.5, 38.94], [2.99, 2.8, 38.8], [2.99, 14.78, 38.65], [2.99, 16.86, 38.08], [0.97, 0.42, 36.67], [0.97, 2.51, 36.1], [0.97, 14.48, 35.96], [2.99, 17.57, 35.81], [2.99, 1.88, 35.24], [0.97, 3.22, 33.82], [2.99, 14.2, 33.26], [0.97, 17.28, 33.11], [2.99, 2.59, 32.97], [2.99, 4.67, 32.4], [3.11, 14.98, 31.01], [3.24, 17.17, 30.31], [1.23, 2.29, 30.3], [1.11, 14.26, 30.18], [1.23, 16.42, 29.51], [3.42, 17.79, 28.0], [3.59, 2.26, 27.59], [1.5, 4.93, 27.38], [1.44, 16.99, 27.22], [1.57, 1.55, 26.72]], "largest_force_eV_per_A": 0.058}, "notes_on_the_results": {"warnings": ["In the slab of Sm₂O₂Te, the elements' potentials have shifted from the bulk's by amounts that differ by 0.51 eV, and their mean places its edges."]}, "run_times": ["structure search with the learned potential PET-MAD and D3 (180 atoms): 572 s on 16 vCPUs (AMD EPYC).", "r²SCAN+rVV10 potentials and edges of a bulk crystal in our DFT code, 2 runs (5 atoms): 7 to 14 s each on 16 vCPUs (Intel Xeon).", "HSE06 band edges of a bulk crystal in our DFT code (5 atoms): 14 s on 16 vCPUs (Intel Xeon).", "HSE06 band edges of a bulk crystal in our DFT code (5 atoms): 119 s on 16 vCPUs (AMD EPYC).", "r²SCAN+rVV10 relaxation of a slab in our DFT code, 5 runs (70 to 180 atoms): 159 to 4,055 s each on 16 vCPUs (AMD EPYC, Intel Xeon).", "r²SCAN+rVV10 single point of a slab in our DFT code, 5 runs (70 to 180 atoms): 54 to 442 s each on 16 vCPUs (AMD EPYC, Intel Xeon)."]}